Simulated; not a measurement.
{"formula": "AgIrF5", "space_group": "C2/c", "property": "effective masses", "method": {"name": "r²SCAN without spin–orbit coupling or phonons, as the bare bands' conductivity masses, averaged over each edge's carriers at 300 K", "program": "The DFT code and BoltzTraP2 26.3.1"}, "notes": ["A carrier's mass is the harmonic mean over directions.", "The distance to the next band is the least at one k-point, among the states within 0.1 eV of the edge.", "The masses are averaged over magnetic domains.", "Spin–orbit coupling on its heavy atoms can change the masses markedly.", "The moments are held in their order, which a real crystal may have lost at 300 K. Another order, even of nearly the same energy, can halve or double a heavy mass.", "Values are capped at 50 mₑ. A heavier mass is only rough, and the interpolation's noise can make it far too light.", "The remaining notes are on the crystal's structure and ground state.", "The magnetic orders were compared without spin–orbit coupling, which is strong on Ir, and can change which is lowest.", "r²SCAN can choose the wrong magnetic order, or give one to a crystal that really has none."], "caution": "Some of these results are doubtful; see the notes after them.", "values": {"electron_mass_mₑ": "over 50", "electron_masses_by_direction_mₑ": {"at 10° from the normal to the bc plane": 49, "along b": "over 50", "at 10° from c": "over 50"}, "electron_density_of_states_mass_mₑ": 21, "effective_density_of_conduction_states_at_300_K_per_cm3": 2.3e+21, "distance_to_the_next_conduction_band_of_its_spin_eV": 0.0, "hole_mass_mₑ": 4.1, "hole_masses_by_direction_mₑ": {"at 9° from the normal to the ab plane": 3.1, "at 9° from a": 3.5, "along b": 8.5}, "hole_density_of_states_mass_mₑ": 4.3, "effective_density_of_valence_states_at_300_K_per_cm3": 2.3e+20, "distance_to_the_next_valence_band_of_its_spin_eV": 0.0}, "structure": {"cell": {"a": 7.82, "b": 7.97, "c": 7.37, "beta": 115.85}, "sites": [["Ag", "4a", 0, 0, 0], ["Ir", "4b", 0, 0.5, 0], ["F", "4e", 0, 0.4004, 0.25], ["F", "8f", 0.0612, 0.2764, 0.9536], ["F", "8f", 0.2319, 0.0502, 0.358]], "relaxed_in": "r²SCAN", "starting_structure": "a guess, made by putting other elements into another crystal's structure, and relaxing or resizing it with learned potentials"}, "ground_state": {"method": "r²SCAN", "program": "dft", "energy_above_hull_meV_per_atom": 14, "magnetic_order": "antiferromagnetic", "kind_of_order_is_decided_in_this_method": false}, "notes_on_the_results": {"notes": ["Electrons: 48.6 mₑ at 10° from the normal to the bc plane, 51 along b and 270 at 10° from c, with a harmonic mean of 69. Their density-of-states mass, with all bands and valleys, is 20.6 mₑ. At the edge's own wavevector, the next band of its spin lies 0.08 eV higher. Among the states within 0.1 eV of the edge, that vertical distance falls to zero.", "The gap of these bands, 0.53 eV, is well under HSE06's, 1.96, so their edges may be other states than the real ones, or have other shapes.", "The magnetic cell is twice as large as the crystal's primitive cell. That folds the bands, so the next band can be the same one, brought from another wavevector.", "The remaining notes are on the crystal's structure and ground state.", "The crystal lies 14 meV per atom above another structure of this formula, one built by analogy with a form of AgGeF₅, in space group C2/c too but with its atoms arranged differently.", "The magnetic order is undecided, since the lowest states are too close to rank with confidence.", "The gap depends on the order: in r²SCAN and on the same k-points, another state, with a net moment of 1.0 μB per formula unit, has a gap that is 0.15 eV narrower.", "Without a U, the gap in r²SCAN of a compound with moments on an open d shell can be several times too narrow."], "on_the_method": {"known_error": "We have no test on magnets or on bands as narrow as its electrons' and holes', whose masses depend strongly on the functional, and whose real carriers often hop as small polarons."}}, "run_times": {"this_property": ["r²SCAN single point with band energies, 6 runs (28 atoms, 120 k-points, spin-polarised): from 52 s (bands at 7 k-points) to 3.2 min (bands at 320 k-points) on 16 vCPUs (AMD EPYC), summing to 10 min.", "BoltzTraP2, band interpolation and Boltzmann transport (28 atoms, 18 bands, 515 irreducible k-points): 36 s on 4 vCPUs (Intel Xeon).", "Together these used 2.7 vCPU-hours."]}}